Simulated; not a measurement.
{"property": "nucleation of a metal on a surface: a small cluster", "metal": "Ti", "atoms": 3, "substrate": "bare β-Si₃N₄(0001)", "series": ["Ti clusters on bare β-Si₃N₄(0001), by the number of atoms", "Clusters of 3 atoms on bare β-Si₃N₄(0001), by the metal", "Clusters of 3 Ti atoms, by the substrate"], "slab": "The slab was cut from the bulk crystal, with five atomic planes. Its lowest layers are held at the bulk's places, and their cut bonds are capped with H. Its top was annealed with the learned potential PET-MAD-S 1.6, and r²SCAN+rVV10 then chose among several forms. Its cell has 123 atoms. This is the cleaved face, whose threefold Si and twofold N atoms have states in the gap. The crystal's own narrow channels run straight through the slab, to its held back. So a structure in which the slab's atoms have moved far can count some of that gain as binding.", "method": "Plane-wave PAW DFT, with a dipole correction, a 2×2 k-mesh and 0.03 eV of Gaussian smearing, from which the energies are extrapolated to none. r²SCAN+rVV10 (cutoff 510 eV) chose the structures. PBEsol (510 eV) and rev-vdW-DF2 (510 eV) relaxed those again wherever they give a value, with no wider search. All are on r²SCAN+rVV10's lattice. In the DFT code each final energy had a search for lower electronic states with collinear spins, which doesn't try every magnetic order. There is no spin–orbit, zero-point or thermal term, and no vibrations were calculated. The free atom is in each method's lowest state, which needn't be the real atom's.", "search": "The learned potentials PET-MAD-S v1.6.0 and PET-OMat-S v1.0.0 (with D3) and a third one relaxed 594 random, grown and altered starts, some of them as deep as the lone adatom, and any that split or came within 4.3 Å of its periodic image was dropped. r²SCAN+rVV10 at 450 eV on a 1×1 k-mesh shifted off Γ began to relax 16 of their low structures, and went on with 4, of which 2 had the full settings. A potential also chose some of the relaxations' steps, but every structure here ends on DFT's own forces (at most 0.06 eV/Å, or 0.08 in the other relaxed methods). The lone adatom was relaxed from a structure that another search had found.", "definitions": "On the learned potentials most of this metal's clusters break bonds of this surface, so flat and heaped ones aren't compared. The energies are of the lowest structure that was met by relaxing clusters onto the surface, and include any reaction, so the binding against free atoms is only a lower bound. A positive binding is a gain.", "known_errors": "This method missed our own marks against measurements. In r²SCAN+rVV10, dimers' binding on metals had a median error of 47% (0.09 eV; always guessing the measured median gives 34%), too strong in 6 of 14, with the right sign in 10 of 11 changes over 0.1 eV. Lone atoms' binding, nearly all on metals, had a median error of 26% (0.53 eV; always guessing the measured median gives 15%), too strong in 21 of 26, with the right sign in 48 of 62 changes over 0.1 eV. Whether the flat cluster of six is the lower gave the observed wetting in 50 of 59 pairs, and wrongly said 'wets' in 9 and 'does not wet' in 0, while guessing that metals alone are wetted gets 50. No nitride, silica or passivated face was among these. A search of twice the effort from another seed, on 5 random pairs of this sort, ended over 0.1 eV lower for 3 of 10 structures and as much higher for 1 (by at most 0.6 eV, or 4% of that one's binding against free atoms).", "doubts": ["Some of these results are doubtful; see the notes after them."], "energies_eV": {"binding per atom, against lone adatoms": {"r²SCAN+rVV10": -0.37, "PBEsol": -0.35, "rev-vdW-DF2": -0.49}, "energy per atom over the bulk metal": {"r²SCAN+rVV10": -1.94, "PBEsol": -1.86, "rev-vdW-DF2": -1.91}, "binding per atom, against free atoms": {"r²SCAN+rVV10": 6.81, "PBEsol": 7.68, "rev-vdW-DF2": 7.29}}, "agreement_on_the_sign": {"binding per atom, against lone adatoms": "all 3 methods agree"}, "structures_in_r²SCAN+rVV10": {"surface_cell_ang": [[13.16, 0.0], [-6.58, 11.4]], "lowest": {"shape": "planar", "distances_between_neighbours_ang": [2.95, 2.99], "each_atom's_nearest_in_the_slab_ang": ["N 1.81, N 1.83, N 2.07", "N 1.89, N 1.95, N 1.96, N 2.13", "N 1.81, N 1.97, N 2.03"], "heights_over_the_clean_slab's_highest_atom_but_H_ang": [-0.15, -0.08, -0.26], "slab_bonds_parted": {"N–Si": 8, "Si–Si": 7}, "largest_move_of_a_slab_atom_but_H_ang": 3.09, "bader_charge_e": 5.85, "atoms'_Hirshfeld_moments_muB": [0.0, 0.0, 0.0], "moment_of_the_cell_muB": 0.0, "highest_filled_and_lowest_empty_level_on_the_mesh_from_the_vacuum_eV": [-5.13, -4.19], "binding_within_the_cluster_lifted_off_and_frozen_eV": 2.44, "binding_of_that_frozen_cluster_to_the_slab_eV": 18.01, "distance_to_its_periodic_image_ang": 9.4, "atoms_from_its_middle_ang": ["Ti -2.16 0.09 0.01", "Ti 1.72 1.28 0.08", "Ti 0.44 -1.37 -0.10"], "nearest_slab_atoms_ang": ["N 2.15 -0.81 0.00", "N -1.58 -1.61 -0.19", "N -2.11 0.68 -1.72", "N 2.38 1.02 -1.67", "N 2.18 3.15 0.35", "N -0.23 1.03 -0.04", "N 0.45 -2.73 -1.53", "N -4.15 -0.42 0.28", "Si 0.98 -3.73 0.14", "Si 3.71 2.51 1.17", "Si -1.38 -2.63 -1.57", "Si -0.85 1.85 -1.53", "Si 2.96 -0.58 -1.53", "N -4.11 2.33 -0.18", "Si -5.13 0.96 -0.05", "Si -2.48 -0.25 -3.07", "N 4.80 1.92 -0.17", "Si 1.86 1.84 -3.03", "Si 1.76 4.62 -0.30", "Si -4.94 -1.82 -0.27"]}}, "lone_adatom": {"binding_against_the_free_atom_eV": {"r²SCAN+rVV10": 7.18, "PBEsol": 8.03, "rev-vdW-DF2": 7.78}, "in_r²SCAN+rVV10": {"each_atom's_nearest_in_the_slab_ang": ["N 1.73, N 1.86"], "heights_over_the_clean_slab's_highest_atom_but_H_ang": [-0.08], "slab_bonds_parted": {"N–Si": 3, "Si–Si": 2}, "largest_move_of_a_slab_atom_but_H_ang": 4.23, "bader_charge_e": 2.0, "atoms'_Hirshfeld_moments_muB": [0.0], "moment_of_the_cell_muB": 0.0, "highest_filled_and_lowest_empty_level_on_the_mesh_from_the_vacuum_eV": [-5.78, -4.49]}}, "free_atom's_unpaired_electrons": {"r²SCAN+rVV10": 4.0, "PBEsol": 4.0, "rev-vdW-DF2": 3.5, "HSE06+D3(BJ)": 2.0}, "bulk_metal_cohesive_energy_eV": {"r²SCAN+rVV10": 4.88, "PBEsol": 5.82, "rev-vdW-DF2": 5.38}, "clean_slab_in_r²SCAN+rVV10": {"band_edges_from_the_vacuum_on_a_3x3_mesh_through_Gamma_eV": [-6.19, -3.34]}, "other_runs": "Those of the lone adatom, the clean slab and the other references are in this pair's record of two atoms, and each smaller cluster's in its own.", "notes_on_the_results": {"doubts": ["Under the lowest cluster, a slab atom over 4.5 Å away moved by 2.5 Å, so its energy may include a change of the surface itself.", "On the learned potentials, bonds of the slab parted under 62% of the clusters of four that were let down on it. Such structures are many, so a lower one may well have been missed, for the lone adatom too."]}, "run_times": ["relaxations with a learned potential, and not DFT, 2 runs (126 atoms): 13 to 21 s each on one shared H100.", "search for a cluster's structures on the learned potential PET-MAD-S v1.6.0 (126 atoms): 1,743 s on 8 vCPUs (AMD EPYC).", "search for a cluster's structures on the learned potential PET-OMat-S v1.0.0 (126 atoms): 1,828 s on 8 vCPUs (AMD EPYC).", "r²SCAN+rVV10 points of a first look at a cluster, in the DFT code, 5 runs (126 atoms): 94 to 178 s each on 8 vCPUs (AMD EPYC, AMD EPYC 9755).", "r²SCAN+rVV10 points of a first look at a cluster (first steps chosen on PET-MAD-S v1.6.0, corrected to them), in the DFT code, 2 runs (126 atoms): 253 to 258 s each on 8 vCPUs (AMD EPYC 9755, Intel Xeon).", "r²SCAN+rVV10 points of a first look at a cluster (first steps chosen on PET-OMat-S v1.0.0, corrected to them), in the DFT code (126 atoms): 111 s on 8 vCPUs (AMD EPYC).", "r²SCAN+rVV10 points that relax a cluster (first steps chosen on PET-OMat-S v1.0.0, corrected to them), in the DFT code (126 atoms): 851 s on 8 vCPUs (Intel Xeon).", "r²SCAN+rVV10 points that relax a cluster, with the search for lower states (first steps chosen on PET-OMat-S v1.0.0, corrected to them), in the DFT code (126 atoms): 1,336 s on 16 vCPUs (AMD EPYC).", "search for a cluster's structures at the lone adatom's depth, on the learned potential PET-MAD-S v1.6.0, 2 runs (126 atoms): 461 to 512 s each on 16 vCPUs (AMD EPYC).", "search for a cluster's structures at the lone adatom's depth, on the learned potential PET-OMat-S v1.0.0, 2 runs (126 atoms): 236 to 294 s each on 16 vCPUs (AMD EPYC).", "r²SCAN+rVV10 points of a first look at a cluster (first steps chosen on PET-MAD-S v1.6.0, corrected to them), in the DFT code, 4 runs (126 atoms): 23 to 33 s each on one H100.", "r²SCAN+rVV10 points of a first look at a cluster (first steps chosen on PET-OMat-S v1.0.0, corrected to them), in the DFT code, 4 runs (126 atoms): 19 to 38 s each on one H100.", "r²SCAN+rVV10 points that relax a cluster (first steps chosen on PET-MAD-S v1.6.0, corrected to them), in the DFT code, 2 runs (126 atoms): 23 to 29 s each on one H100.", "r²SCAN+rVV10 points that relax a cluster, with the search for lower states (first steps chosen on PET-MAD-S v1.6.0, corrected to them), in the DFT code (126 atoms): 70 s on one H100.", "r²SCAN+rVV10 points that relax a cluster (first steps chosen on PET-OMat-S v1.0.0, corrected to them), in the DFT code (126 atoms): 34 s on one H100.", "PBEsol points that relax a cluster, with the search for lower states (first steps chosen on PET-MAD-S v1.6.0, corrected to them), in the DFT code (126 atoms): 34 s on one H100.", "rev-vdW-DF2 points that relax a cluster, with the search for lower states (first steps chosen on PET-MAD-S v1.6.0, corrected to them), in the DFT code (126 atoms): 42 s on one H100.", "r²SCAN+rVV10 single points of a cluster lifted off its slab, with the search for lower states, in the DFT code (3 atoms): 40 s on one H100."]}